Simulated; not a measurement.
{"material": "Pbcn W₂C(010) on R-3c AlF₃(01-12)", "family": "metals on semiconductors and insulators", "design": {"substrate": "AlF3", "film": "W2C", "fit": 1}, "method": "One abrupt interface between two stoichiometric slabs in vacuum, at 0 K, with the film strained to the substrate. Indices are on the axes of each space group's standard setting. Each crystal was relaxed beforehand in r²SCAN+rVV10 in VASP. The learned potential PET-MAD ranked its faces and endings, and with D3 chose the arrangement, and but for magnetic metals and some other magnets set the film's thinning and inner displacements and each slab's far face, which DFT holds as they are. r²SCAN+rVV10 in our DFT code (PAW, 480 eV, dipole correction) relaxed up to 6 Å on each side of the interface, and the same atoms of each slab alone, for up to three pairs of endings. The values are those of the pair whose joined cell has the lowest energy in that DFT, once their unlike far faces are allowed for. The joined cells have the same atoms, and what one far face costs more than another is taken from single points of the same method, on slabs as wide as one repeat of the ending, which have those far faces, as the potential relaxed them, under the same top. Band edges are those of the unstrained bulk crystals in HSE06, plus any spin–orbit shift, lined up by the atoms' potentials in each slab's middle, and followed to the interface along any field there.", "check_against_measurements": {"summary": "The barriers were compared with published measurements on 249 pairs, whatever face was measured and with a pair's two barriers related by its measured gap, and were 0.45 eV off for electrons and 0.53 for holes (root mean square), with the largest misses on wide gaps. Their differences between two substrates under one metal beat predicting none, though for electrons only narrowly without the gaps of over 5 eV, but those between two metals on one substrate didn't: they were 0.44 eV off against 0.38, though 70% of those measured at 0.2 eV or more had the right sign. The works were compared with those of 62 pairs, mostly from liquid drops on ceramics or glass and then raised by 28% (the median by which the solid metals' calculated surface energies exceed their liquids' measured surface tensions), and were 0.76 J/m² too high on average, most of all on nitrides, SiC and diamond, and their differences were worse than predicting none (1.04 against 0.54 J/m²). The dipole is unchecked. Where two metals' barriers were calculated to differ by 0.65 eV or more, the measured difference was typically a third of that, so a ranking of metals is the calculation's, and may not hold in real contacts. The 25 electron barriers that were calculated at 0.6 eV or less, with 1.5 eV or more for holes, were 0.5 eV too low on average. About a fifth of the library was added after this comparison: most of its magnets, ordered alloys and semimetals, every crystal of over 24 atoms, and those with Pr, Nd or a noble gas. Eleven electron barriers with those metals, seven of them Cr's, were then 0.77 eV off, or 0.43 without Cr on BN, which was 2.2 eV too low. Three more were stopped unfinished.", "properties": {"electron barrier": {"bar": "missed, with an error in a change of substrate of 0.63 eV, against a bar of 0.40 and 1.31 for predicting no change", "least_change_taken_as_resolved": "0.65 eV"}, "hole barrier": {"bar": "missed, with an error in a change of substrate of 0.80 eV, against a bar of 0.40 and 1.71 for predicting no change", "least_change_taken_as_resolved": "0.8 eV"}}, "failed": {"a barrier's change between two metals on one substrate": "an error of 0.44 eV, against a bar of 0.40 and 0.38 for predicting no change", "work of separation": "an error in a change of 1.04 J/m², against a bar of 0.45 and 0.54 for predicting no change"}}, "known_limit": "Against measurements of liquid metals on crystals with a gap, this method's works of separation did worse than predicting no change. They are those of ideal, clean faces, and can be many times the measured ones, above all on diamond, SiC and nitrides. Our DFT code often warns that a k-mesh, which is shifted off Γ, lacks the crystal's symmetry. For 107 bulk crystals with that warning, the HSE06 gaps were within 0.1 eV of VASP's. Its effect on the slabs is untested.", "warnings": ["Nothing tests how far the two crystals would react in time, or whether this interface could be grown. Other faces, endings or oxygen contents can give very different values."], "caution": "Some of these results are doubtful; see the notes after them.", "substrate": {"formula": "AlF3", "space_group": "R-3c", "lattice_lengths_A": [4.795, 4.795, 12.48], "face": "(01-12)", "cells_in_the_ending": 1, "outer_planes_before_relaxing": "F, F₂ at 1.4 Å, Al₂ at 1.7 Å, F₂ at 2.1 Å (the cut goes through a plane of F₂, and leaves it partly filled, with F)", "on_the_relaxed_bare_face": "each element's outermost atom lies at a depth of 0.0 Å for F and 1.6 Å for Al", "hse06_gap_eV": 10.75, "r2scan_rvv10_gap_without_spin_orbit_coupling_eV": 9.22, "spin_orbit_coupling_included": false, "bare_ionisation_energy_eV": 13.55, "bare_electron_affinity_eV": 2.8}, "film": {"formula": "W2C", "space_group": "Pbcn", "lattice_lengths_A": [4.705, 6.063, 5.194], "face": "(010)", "cells_in_the_ending": 1, "outer_planes_before_relaxing": "W₂C, W₂C at 1.5 Å", "on_the_relaxed_bare_face": "each element's outermost atom lies at a depth of 0.0 Å for C and 0.4 Å for W", "note": "The lattice lengths are the unstrained crystal's, and the bare levels the strained film's.", "bare_work_function_eV": 4.42}, "fit": "1 cell of W₂C(010) on 1 of AlF₃(01-12), with [100] along [2-1-10], in 24.0 Å² and 72 atoms; the film is strained by +1.9% and −3.8% in the plane and +0.8% along its normal", "values": {"electron_barrier_eV": 3.13, "hole_barrier_eV": 7.62, "work_of_separation_J_per_m2": 1.07, "shortest_distance_across_A": 2.15, "interface_dipole_eV": -1.51}, "standard_errors": {}, "definitions": {"electron_barrier_eV": "The substrate's conduction edge less the Fermi level.", "hole_barrier_eV": "The Fermi level less the substrate's valence edge.", "work_of_separation_J_per_m2": "The energy to part the interface into two relaxed slabs, with the film still strained.", "shortest_distance_across_A": "The shortest distance between an atom of the substrate and one of the film.", "interface_dipole_eV": "How far joining raises the film's levels against the substrate's, from where a common vacuum level puts them."}, "search": ["the learned potential PET-MAD, with D3's dispersion, relaxed 32 placings of 2 pairs of endings, and has a work of separation of 1.37 J/m² for this one", "AlF₃ ends, before relaxing and in one cell of its face, in F, F₂ at 1.4 Å, Al₂ at 1.7 Å, F₂ at 2.1 Å (the cut goes through a plane of F₂, and leaves it partly filled, with F)", "W₂C ends, before relaxing and in one cell of its face, in W₂C, W₂C at 1.5 Å"], "other_endings": ["in the same DFT with W₂C ending in W₂C, W₂C at 1.6 Å, which ranks 0.17 J/m² behind: electron barrier 3.37 eV, hole barrier 7.37 eV, dipole −1.44 eV and work of separation 1.21 J/m², with a bare work function of 4.74 eV for W₂C and W–F nearest across (its joined cell's furthest atom, of C, moved 0.39 Å)"], "bonding": "shortest distance across 2.15 Å (W–F, the film's atom first); contacts within 1.17 times their covalent radii and 0.7 Å of both atoms' shortest: W–F 8.3 per nm² at 2.15–2.21 Å", "structure": {"cell_A": [[4.795, 0.0, 0.0], [0.0, 4.997, 0.0], [0.0, 0.0, 46.08]], "symbols": "F F F Al Al F F F F F F Al Al F F F F F F Al Al F F F F F F Al Al F F F F F F Al Al F F F F F F Al Al F F F W W C C W W W W C C W W W W C C W W W W C C W W", "substrate_atoms": 48, "positions_from_the_learned_potential_A": [[4.31, 1.12, 6.59], [1.52, 2.05, 7.97], [1.11, 4.5, 7.91], [0.03, 0.99, 8.17], [2.39, 3.46, 8.52], [3.43, 4.88, 8.63], [3.85, 2.48, 8.68], [1.85, 3.39, 10.16], [0.47, 0.88, 10.02], [3.83, 4.3, 11.46], [3.35, 1.81, 11.46], [2.4, 3.29, 11.86], [0.01, 0.79, 11.78], [0.96, 2.27, 12.18], [1.44, 4.77, 12.18], [4.31, 0.69, 13.56], [2.88, 3.19, 13.56], [1.44, 1.61, 14.94], [0.96, 4.11, 14.94], [4.8, 0.59, 15.29], [2.4, 3.09, 15.29], [3.35, 4.57, 15.63], [3.84, 2.07, 15.63], [1.91, 2.99, 17.01], [0.48, 0.49, 17.01], [3.84, 3.91, 18.39], [3.35, 1.41, 18.39], [2.4, 2.89, 18.74], [4.8, 0.4, 18.74], [0.96, 1.88, 19.09], [1.44, 4.38, 19.09], [4.31, 0.3, 20.47], [2.88, 2.8, 20.47], [1.44, 1.2, 21.89], [0.93, 3.7, 21.88], [4.77, 0.19, 22.2], [2.39, 2.7, 22.16], [3.33, 4.18, 22.57], [3.83, 1.69, 22.58], [1.92, 2.61, 23.92], [0.41, 0.08, 23.99], [3.84, 3.52, 25.49], [3.31, 0.99, 25.45], [2.36, 2.52, 25.6], [0.0, 0.02, 25.76], [0.88, 1.55, 25.96], [1.45, 4.03, 26.0], [2.66, 2.36, 27.36], [3.75, 1.0, 39.12], [1.16, 4.03, 39.12], [2.46, 2.52, 39.49], [2.46, 0.01, 37.89], [1.18, 1.67, 37.87], [3.74, 3.36, 37.87], [1.3, 4.2, 36.29], [3.61, 0.83, 36.29], [0.06, 2.51, 36.28], [0.06, 0.02, 34.81], [3.62, 3.33, 34.79], [1.3, 1.7, 34.79], [3.7, 0.83, 33.26], [1.21, 4.19, 33.25], [2.46, 2.51, 33.24], [2.45, 0.01, 31.77], [1.22, 1.7, 31.76], [3.7, 3.33, 31.76], [1.32, 4.2, 30.16], [3.61, 0.84, 30.21], [0.07, 2.51, 30.16], [4.79, 0.04, 28.38], [3.6, 3.51, 28.93], [1.32, 1.51, 28.93]], "relaxed_positions_A": [[4.31, 1.12, 6.59], [1.52, 2.05, 7.97], [1.11, 4.5, 7.91], [0.03, 0.99, 8.17], [2.39, 3.46, 8.52], [3.43, 4.88, 8.63], [3.85, 2.48, 8.68], [1.85, 3.39, 10.16], [0.47, 0.88, 10.02], [3.83, 4.3, 11.46], [3.35, 1.81, 11.46], [2.4, 3.29, 11.86], [0.01, 0.79, 11.78], [0.96, 2.27, 12.18], [1.44, 4.77, 12.18], [4.31, 0.69, 13.56], [2.88, 3.19, 13.56], [1.44, 1.61, 14.94], [0.96, 4.11, 14.94], [4.8, 0.59, 15.29], [2.4, 3.09, 15.29], [3.35, 4.57, 15.63], [3.84, 2.07, 15.63], [1.91, 2.99, 17.01], [0.48, 0.49, 17.01], [3.84, 3.91, 18.39], [3.35, 1.41, 18.39], [2.4, 2.89, 18.74], [4.8, 0.4, 18.74], [0.96, 1.88, 19.09], [1.44, 4.38, 19.09], [4.31, 0.3, 20.47], [2.88, 2.8, 20.47], [1.43, 1.2, 21.87], [0.93, 3.71, 21.86], [4.78, 0.19, 22.24], [2.38, 2.7, 22.17], [3.32, 4.18, 22.54], [3.83, 1.69, 22.55], [1.93, 2.63, 23.9], [0.37, 0.09, 23.99], [3.82, 3.53, 25.48], [3.29, 1.0, 25.44], [2.34, 2.53, 25.58], [-0.03, 0.03, 25.89], [0.87, 1.58, 25.9], [1.44, 4.04, 25.98], [2.62, 2.37, 27.32], [3.71, 1.04, 39.09], [1.12, 4.08, 39.09], [2.42, 2.56, 39.46], [2.42, 0.06, 37.86], [1.14, 1.71, 37.83], [3.7, 3.4, 37.83], [1.26, 4.24, 36.26], [3.57, 0.87, 36.26], [0.02, 2.56, 36.24], [0.02, 0.06, 34.78], [3.58, 3.38, 34.75], [1.26, 1.74, 34.75], [3.65, 0.87, 33.23], [1.19, 4.24, 33.24], [2.42, 2.56, 33.2], [2.41, 0.05, 31.7], [1.19, 1.74, 31.71], [3.66, 3.37, 31.71], [1.28, 4.24, 30.1], [3.58, 0.88, 30.16], [0.02, 2.56, 30.13], [4.76, 0.08, 28.28], [3.57, 3.52, 28.87], [1.26, 1.58, 28.88]], "largest_force_eV_per_A": 0.072}, "notes_on_the_results": {"warnings": ["AlF₃'s bare levels, and so the dipole, are those of its partly filled plane, and may be far from a real surface's. So may the line-up, where the crystals hardly bond.", "The comparison with measurements ranked the pairs of endings by their works of separation less the learned potential's costs of cutting their faces, and wasn't repeated with this ranking."]}, "run_times": ["structure search with the learned potential PET-MAD and D3 (72 atoms): 362 s on 16 vCPUs (AMD EPYC).", "r²SCAN+rVV10 potentials and edges of a bulk crystal in our DFT code (8 atoms): 9 s on 16 vCPUs (AMD EPYC).", "HSE06 band edges of a bulk crystal in our DFT code (8 atoms): 10 s on 16 vCPUs (Intel Xeon).", "r²SCAN+rVV10 relaxation of a slab in our DFT code, 5 runs (24 to 72 atoms): 25 to 444 s each on 16 vCPUs (AMD EPYC, Intel Xeon).", "r²SCAN+rVV10 single point of a slab in our DFT code, 5 runs (24 to 72 atoms): 14 to 116 s each on 16 vCPUs (AMD EPYC, Intel Xeon).", "r²SCAN+rVV10 single points of two or three slabs that differ in their far faces, for the ranking, in our DFT code (24 to 36 atoms): 104 s on 16 vCPUs (Intel Xeon).", "HSE06 band edges of AlF₃, at listed points and over the zone, in our DFT code (8 atoms): 11 s on 16 vCPUs (AMD EPYC)."]}